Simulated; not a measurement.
{"series": "Selective deposition: Mo(MeCp)(CO)₂(NO) [dicarbonyl(methylcyclopentadienyl)(nitrosyl)molybdenum] on a layer of each inhibitor on bare Mo(110)", "what_changes": "the inhibitor", "about": "These values are gathered from the members' own records, and the series may have further members that aren't given here. A pair of members is compared in the methods that have both. The methods disagree on it if two put it in opposite orders, each by more than any stated margin, and it's otherwise too close to tell if one is within that margin. Signs are counted likewise. A percentage is null where the mean size is within the margin. Agreement between methods doesn't show that they're right.", "quantities": [{"quantity": "the whole precursor's adsorption energy on the full layer, in eV", "methods_and_checks": ["Plane-wave PAW DFT on slabs in the DFT code. Learned potentials proposed the structures, r²SCAN+rVV10 converged them, and any other method is a single point on those. Energies have no zero-point terms. Each member has the fastest of its searched reactions, by transition-state theory at 250 °C and 10 Pa, so the sort can change along the series. A product can fall back until its by-product leaves, or until a further step uses it up, which is assumed to take a second. An H atom that splits off an arriving molecule on a metal is assumed not to return. The layer is one packing in a small periodic cell, on an ideal slab, and a missing molecule repeats in every cell. A real layer has a range of gaps, and boundaries and dirt, and can spread aside to make room. A co-reactant can also change it, as by hydrolysing a silane's remaining ligands. So these numbers don't say whether a real film grows. No barrier in a layer has been checked against a measurement. Forty cases on layers were searched again, from another seed and with twice the effort. In r²SCAN+rVV10, 76 bound states moved by 0.06 eV on average (5% of the binding), and three were lower by 0.2 to 0.9 eV. 126 reactions' tops moved by 0.15 eV (13% of their mean distance from the gas's level): 12 were lower by 0.2 to 1.3 eV, and 14 higher by 0.2 to 1.0. So the fastest rate at 250 °C moved over a hundredfold on 17 of 75 faces. Both searches share their potentials and their rules for sites, and can miss the same path. These are calculated steps on ideal slabs, and no forecast of whether or where a film grows, even where the methods agree. A rule that we built on such steps called 22 of 50 published cases of selective deposition rightly (44%), where always saying “no selectivity” gets 25."], "members": [{"member": "BuSH [butanethiol]", "r²SCAN+rVV10": -0.45, "rev-vdW-DF2": -0.39, "optB88-vdW": -0.59}, {"member": "Hacac [acetylacetone (enol)]", "r²SCAN+rVV10": -0.65, "rev-vdW-DF2": -0.54, "optB88-vdW": -0.77}, {"member": "SiMe₃(NMe₂) [(dimethylamino)trimethylsilane]", "note": "It binds more strongly beyond a barrier to its entry.", "r²SCAN+rVV10": -0.53, "rev-vdW-DF2": -0.43, "optB88-vdW": -0.66}, {"member": "aniline", "r²SCAN+rVV10": -0.75, "rev-vdW-DF2": -0.62, "optB88-vdW": -0.85}]}, {"quantity": "the energy of the fastest reaction's top on the full layer, from the reactants, in eV", "methods_and_checks": ["Plane-wave PAW DFT on slabs in the DFT code. Learned potentials proposed the structures, r²SCAN+rVV10 converged them, and any other method is a single point on those. Energies have no zero-point terms. Each member has the fastest of its searched reactions, by transition-state theory at 250 °C and 10 Pa, so the sort can change along the series. A product can fall back until its by-product leaves, or until a further step uses it up, which is assumed to take a second. An H atom that splits off an arriving molecule on a metal is assumed not to return. The layer is one packing in a small periodic cell, on an ideal slab, and a missing molecule repeats in every cell. A real layer has a range of gaps, and boundaries and dirt, and can spread aside to make room. A co-reactant can also change it, as by hydrolysing a silane's remaining ligands. So these numbers don't say whether a real film grows. No barrier in a layer has been checked against a measurement. Forty cases on layers were searched again, from another seed and with twice the effort. In r²SCAN+rVV10, 76 bound states moved by 0.06 eV on average (5% of the binding), and three were lower by 0.2 to 0.9 eV. 126 reactions' tops moved by 0.15 eV (13% of their mean distance from the gas's level): 12 were lower by 0.2 to 1.3 eV, and 14 higher by 0.2 to 1.0. So the fastest rate at 250 °C moved over a hundredfold on 17 of 75 faces. Both searches share their potentials and their rules for sites, and can miss the same path. These are calculated steps on ideal slabs, and no forecast of whether or where a film grows, even where the methods agree. A rule that we built on such steps called 22 of 50 published cases of selective deposition rightly (44%), where always saying “no selectivity” gets 25."], "members": [{"member": "BuSH [butanethiol]", "note": "Mo(MeCp)(CO)₂(NO) → O* + C₈H₇MoNO₂*. Its top is a constrained structure, and no saddle.", "r²SCAN+rVV10": 3.4, "rev-vdW-DF2": 3.8, "optB88-vdW": 3.53}, {"member": "Hacac [acetylacetone (enol)]", "note": "Mo(MeCp)(CO)₂(NO) → O* + C₈H₇MoNO₂*. Somewhere on its path inhibitors have moved across the face, with no barrier calculated for that.", "r²SCAN+rVV10": 1.47, "rev-vdW-DF2": 1.95, "optB88-vdW": 1.71}, {"member": "SiMe₃(NMe₂) [(dimethylamino)trimethylsilane]", "note": "Mo(MeCp)(CO)₂(NO) → O* + C₈H₇MoNO₂*. Its top is a constrained structure, and no saddle. Somewhere on its path inhibitors have moved across the face, with no barrier calculated for that.", "r²SCAN+rVV10": -0.26, "rev-vdW-DF2": -0.08, "optB88-vdW": -0.3}, {"member": "aniline", "note": "Mo(MeCp)(CO)₂(NO) → O* + C₈H₇MoNO₂*. Somewhere on its path inhibitors have moved across the face, with no barrier calculated for that. Somewhere on its path other bonds changed too, or an inhibitor was pushed up.", "rev-vdW-DF2": 0.0, "optB88-vdW": -0.17}]}, {"quantity": "the whole precursor's adsorption energy on the layer with one molecule missing, in eV", "methods_and_checks": ["Plane-wave PAW DFT on slabs in the DFT code. Learned potentials proposed the structures, r²SCAN+rVV10 converged them, and any other method is a single point on those. Energies have no zero-point terms. Each member has the fastest of its searched reactions, by transition-state theory at 250 °C and 10 Pa, so the sort can change along the series. A product can fall back until its by-product leaves, or until a further step uses it up, which is assumed to take a second. An H atom that splits off an arriving molecule on a metal is assumed not to return. The layer is one packing in a small periodic cell, on an ideal slab, and a missing molecule repeats in every cell. A real layer has a range of gaps, and boundaries and dirt, and can spread aside to make room. A co-reactant can also change it, as by hydrolysing a silane's remaining ligands. So these numbers don't say whether a real film grows. No barrier in a layer has been checked against a measurement. Forty cases on layers were searched again, from another seed and with twice the effort. In r²SCAN+rVV10, 76 bound states moved by 0.06 eV on average (5% of the binding), and three were lower by 0.2 to 0.9 eV. 126 reactions' tops moved by 0.15 eV (13% of their mean distance from the gas's level): 12 were lower by 0.2 to 1.3 eV, and 14 higher by 0.2 to 1.0. So the fastest rate at 250 °C moved over a hundredfold on 17 of 75 faces. Both searches share their potentials and their rules for sites, and can miss the same path. These are calculated steps on ideal slabs, and no forecast of whether or where a film grows, even where the methods agree. A rule that we built on such steps called 22 of 50 published cases of selective deposition rightly (44%), where always saying “no selectivity” gets 25."], "members": [{"member": "BuSH [butanethiol]", "note": "It binds more strongly beyond a barrier to its entry.", "r²SCAN+rVV10": -0.61, "rev-vdW-DF2": -0.36, "optB88-vdW": -0.58}, {"member": "Hacac [acetylacetone (enol)]", "r²SCAN+rVV10": -0.93, "rev-vdW-DF2": -0.69, "optB88-vdW": -0.96}, {"member": "SiMe₃(NMe₂) [(dimethylamino)trimethylsilane]", "r²SCAN+rVV10": -6.87, "rev-vdW-DF2": -6.23, "optB88-vdW": -6.19}, {"member": "aniline", "r²SCAN+rVV10": -6.34, "rev-vdW-DF2": -5.66, "optB88-vdW": -5.6}]}, {"quantity": "the energy of the fastest reaction's top on the layer with one molecule missing, from the reactants, in eV", "methods_and_checks": ["Plane-wave PAW DFT on slabs in the DFT code. Learned potentials proposed the structures, r²SCAN+rVV10 converged them, and any other method is a single point on those. Energies have no zero-point terms. Each member has the fastest of its searched reactions, by transition-state theory at 250 °C and 10 Pa, so the sort can change along the series. A product can fall back until its by-product leaves, or until a further step uses it up, which is assumed to take a second. An H atom that splits off an arriving molecule on a metal is assumed not to return. The layer is one packing in a small periodic cell, on an ideal slab, and a missing molecule repeats in every cell. A real layer has a range of gaps, and boundaries and dirt, and can spread aside to make room. A co-reactant can also change it, as by hydrolysing a silane's remaining ligands. So these numbers don't say whether a real film grows. No barrier in a layer has been checked against a measurement. Forty cases on layers were searched again, from another seed and with twice the effort. In r²SCAN+rVV10, 76 bound states moved by 0.06 eV on average (5% of the binding), and three were lower by 0.2 to 0.9 eV. 126 reactions' tops moved by 0.15 eV (13% of their mean distance from the gas's level): 12 were lower by 0.2 to 1.3 eV, and 14 higher by 0.2 to 1.0. So the fastest rate at 250 °C moved over a hundredfold on 17 of 75 faces. Both searches share their potentials and their rules for sites, and can miss the same path. These are calculated steps on ideal slabs, and no forecast of whether or where a film grows, even where the methods agree. A rule that we built on such steps called 22 of 50 published cases of selective deposition rightly (44%), where always saying “no selectivity” gets 25."], "members": [{"member": "BuSH [butanethiol]", "note": "Mo(MeCp)(CO)₂(NO) → O* + C₈H₇MoNO₂*. Its top is a constrained structure, and no saddle. Somewhere on its path inhibitors have moved across the face, with no barrier calculated for that.", "r²SCAN+rVV10": 0.41, "rev-vdW-DF2": 0.77, "optB88-vdW": 0.54}, {"member": "Hacac [acetylacetone (enol)]", "note": "Mo(MeCp)(CO)₂(NO) → its products* (N–O parted). It's taken to have no barrier, which DFT didn't test."}, {"member": "SiMe₃(NMe₂) [(dimethylamino)trimethylsilane]", "note": "Mo(MeCp)(CO)₂(NO) → its products* (N–O parted). It's taken to have no barrier, which DFT didn't test."}, {"member": "aniline", "note": "Mo(MeCp)(CO)₂(NO) → O* + C₈H₇MoNO₂*.", "r²SCAN+rVV10": -6.26, "rev-vdW-DF2": -5.62, "optB88-vdW": -5.59}]}]}